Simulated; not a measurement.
{"film": "amorphous In–Ga oxide (In:Ga = 1:2)", "defect": "a doubly ionised oxygen vacancy", "series": "Oxygen vacancies in whole cells of amorphous In–Ga–Zn oxides, from film to film", "method": "Plane-wave PAW DFT in our DFT code, at the one k-point (¼, ¼, ¼) and at the film's own fixed lattice. r²SCAN found the structures, with the middle of a smooth cutoff at 330 eV in the searches and then at 540 eV. HSE06, DD-PBE0 and HISS are single points at those structures, at 510 eV. DD-PBE0 has 1/ε∞ = 0.284 of exact exchange, by the film's calculated ε∞, and HISS is a double range-separated hybrid. An even number of electrons was relaxed without spin, and then tested for a lower magnetic state in r²SCAN, but not in the hybrids. \"HSE06, relaxed\" has each structure converged again in HSE06. The search alone was at the k-point (½, ½, ½). A site is named by the metals about its O in the perfect film. A vacancy's site is the O's place that is left over when all O are matched to those by the least movement. The vacancy was relaxed at every O, and again with each near O halfway into it. Further starts came from a learned potential, which relaxed nine hard shakes at every O, and annealed the 16 lowest sites for 16 ps at up to 900 K. The neutral vacancy was relaxed at every O and about the lowest ionised forms, with metals drawn together, but had no anneal of its own, which may raise the level. A neutral form counts only if it keeps its electrons, though one that gives them to the conduction band may lie lower. A minimum or a hop wasn't kept if its atoms that move over 0.5 Å (16 or more, for a neutral form) form a chain across the cell, and so join their own images. A glass can relax for good when it's disturbed. So at low or limiting minima the defect was undone and the film relaxed, and any gain of over 0.05 eV was added back there, and at each minimum that is nearer to that film than to the first. That test can miss a gain, so a low site may still owe some of its depth to one. It can also find a gain that a form hadn't taken, which puts that form too high. A vacancy's O was put back in its own place and in other holes, 24 of them for the lowest sites. Hops between those minima were then tried in rounds, the likeliest to carry the flow first, by nudged elastic bands, and each saddle was converged and relaxed down both sides. It gets the lesser of their gains, and lies no lower than either. A converged elastic band also joins its own ends, at its top, and a low one that failed to was run longer, with twice the images. A band can step over a narrow saddle or a gain, or pass through a minimum or a hop that spans the cell, and so may join its ends too low. A minimum's chain across the cell was counted from the first film. But once the search had ended, up to two refused minima of charge +2 were tested further, if they lay over 0.05 eV under the lowest and had no chain as counted from a film that had relaxed for good. Each was kept if it stayed that low after more tests for a gain, and also after allowing for its change against plain vacancies in a cell four times as large. A gain that those tests found was also added back at any kept minimum that is nearer to its film than to every earlier one. The long-range barrier is the top of the lowest way that was found from a site to its own periodic image, over the cell's lowest site, without the zero-point energy. The diffusivity D is that of one defect in equilibrium on the whole periodic network, as the mean of three axes. The search aims at the lowest way in any direction, so D is often that of one channel, which repeats from cell to cell. Rates are from harmonic transition-state theory with quantum modes and no thermal expansion, times Skodje and Truhlar's tunnelling factor for a parabolic barrier. A prefactor is one saddle's rate divided by exp(−barrier/kT), so it includes the zero-point energy, which the barrier leaves out. Every method's rate has r²SCAN's prefactor, in which any other mode within 15 cm⁻¹ of zero counts as 15. The modes are the whole cell's, at the search's settings. A site's share of the time includes its vibrations' free energy, and a rate from the lowest site counts only for that site's share. Only the sites and saddles that matter most were converged at 540 eV, and have their own hybrids and modes. The rest keep the search's energies, moved as those moved on average, though a hybrid can reorder them by a few tenths of an eV. A linear fit of ours, of the hybrids' energies to interatomic distances, then picked any further minima of charge +2 that a hybrid might put under the lowest, and up to three of those were converged too. One was passed over if it lay in another relaxed film, or if its own or a neighbour's undoing showed a gain in r²SCAN, or by that fit one of over half its depth in a hybrid. No value is the fit's. It also picked saddles to converge, where their assumed heights made a hybrid's way across seem too low or too high. A step's free energy is never taken as lower than that of either end. Where unconverged minima more than halved D in that way, the weightiest were converged too. A missed hop would make D too low, and a missed deeper site too high. A real film also has rarer and deeper sites than one cell, and other defects that trap, so fewer defects should move more slowly there. A formation energy has the Fermi level at the same method's conduction edge, with the atoms at rest, counts O from ½O₂ and H from ½H₂, and has Kumagai and Oba's correction for a charge's images, as the mean over the cell's converged structures at that charge. The level is the Fermi level at which the lowest forms that were found at the two charges tie, wherever they lie in the cell. It's counted from that edge, so one in the gap is negative. D is the vacancy's, as the net flow of O that it carries, and not a tracer's. D at the edge is for the Fermi level at the conduction edge, if the ionised vacancy freely becomes the cell's lowest neutral one, which is assumed not to move. That one's hops would raise it, and a lower neutral form would lower it. It leaves out the charge +1, and the change in vibrations between those two. In, Ga and Zn count as bonded to O within 2.65, 2.35 and 2.5 Å, and to H within 2.45, 2.2 and 2.25. A bond to O is broken or made if it passes that by 0.15 Å on both sides.", "film's_making": "The film is modelled by 8 cubic, periodic and stoichiometric cells of 180 atoms, with no surface and no hydrogen of their own. A learned potential cooled each from a melt, at 10 K/ps from 1,900 to 700 K, at no pressure. r²SCAN relaxed the cells to zero pressure, though a cube keeps a shear stress of about 1 GPa, and aged them: it put a vacancy (neutral, and +2) or a proton at each O, or a hydride beside each metal atom, relaxed, undid that and relaxed again, and kept any form that was over 0.04 eV lower with no O–O or metal–metal bond. A wider search can still find lower ones. A sputtered or ALD film isn't made so, and its structure may differ.", "known_errors": "An ionised vacancy's change fills much of so small a cell, so one cell's figures are rough. In six cells of different compositions, r²SCAN's search went on with more starts at every O, about 65% more hops and a longer anneal at 1,000 K. That found a lower way across in three, by 0.10 to 0.32 eV, and moved the barrier by 0.13 eV (root mean square; 9%) and D at 300 °C by 0.9 of a decade. In 12 cells the lowest site and the two weightiest saddles were converged again in a cell eight times as large, in r²SCAN at the lower cutoff and with no new search. The heights of 19 saddles moved by 0.27 eV (root mean square; 19% of the mean barrier), and by up to 0.8, while 5 didn't converge. None of those cells was of lowered density. A minimum that is nearer to several relaxed films than to the first takes the greatest of their gains, which may be too much. At the search's own sites every method takes r²SCAN's gain, which the lowest has in about a third of the cells. Some of a site's depth in a hybrid may be a gain of the film's that r²SCAN lacks. The remaining tests were of single hops in such films. At the full cutoff and with opposite finite differences, 12 hops' r²SCAN prefactors moved by 0.08 of a decade (root mean square; 20%), but the harmonic approximation itself wasn't tested. At the same structures, 31 r²SCAN barriers differed in VASP by 0.05 eV (root mean square; 6%). Against the RPA at the same structures, 36 barriers of defects with H were on average 12% lower in r²SCAN, and 7 to 8% in HSE06 and DD-PBE0, while HISS's scattered by 12%. For 24 of bare vacancies, the root mean square difference was 5% in HSE06 and DD-PBE0, 10% in r²SCAN and 14% in HISS.", "lab_check": "We found no measured barrier or rate that is known to be this defect's, so these values are unchecked. Models of films' anneals and transistors' drift that were built on like calculations have missed their tests against measurements.", "cell": {"name": "cell 6", "atoms": "In24 Ga48 O108", "side_Å": 13.07, "film's_density_g/cm³": 5.82, "defects_per_cm³": "4e+20"}, "search": "844 relaxations and 630 tried hops gave 570 minima and 287 saddles that were kept. Of those, 7 sites and 14 tops were converged at 540 eV and kept, which in r²SCAN at 300 °C have 97% of the defect's time and 86% of the resistance. The main ones are given.", "lowest_sites": [{"site": "O 78 (In2Ga)", "film's_change": {"furthest_move": "O by 1.25 Å", "move_over_0.5_Å": "10 O, 3 Ga and 2 In", "bonds_broken": "3 In–O and 5 Ga–O", "bonds_made": "3 In–O and 5 Ga–O"}, "over_the_lowest_eV": {"r²SCAN": 0.0, "HSE06": 0.03, "DD-PBE0": 0.11, "HISS": 0.38, "HSE06, relaxed": 0.03}, "share_of_the_defect's_time_in_r²SCAN": {"100 °C": "70%", "400 °C": "46%"}}, {"site": "O 78 (In2Ga)", "film's_change": {"furthest_move": "O by 1.46 Å", "move_over_0.5_Å": "6 O and 4 Ga", "bonds_broken": "3 In–O and 4 Ga–O", "bonds_made": "3 In–O and 3 Ga–O"}, "over_the_lowest_eV": {"r²SCAN": 0.01, "HSE06": 0.03, "DD-PBE0": 0.09, "HISS": 0.26, "HSE06, relaxed": 0.04}, "share_of_the_defect's_time_in_r²SCAN": {"100 °C": "18%", "400 °C": "15%"}}, {"site": "O 155 (In2Ga2)", "film's_change": {"furthest_move": "In by 0.97 Å", "move_over_0.5_Å": "1 In and 1 O", "bonds_broken": "2 In–O", "bonds_made": "2 In–O"}, "over_the_lowest_eV": {"r²SCAN": 0.14, "HSE06": 0.0, "DD-PBE0": 0.0, "HISS": 0.0, "HSE06, relaxed": 0.0}, "share_of_the_defect's_time_in_r²SCAN": {"100 °C": "0%", "400 °C": "3%"}}], "lowest_way_across_in_r²SCAN": {"steps": 8, "sites": "O 77 (InGa2), O 165 (Ga3), O 174 (InGa2), O 148 (In2Ga2), O 150 (InGa2), O 161 (InGa2), O 77 (InGa2)"}, "limiting_steps": [{"step": "the film rearranges about the defect", "top": "a saddle", "sites": ["InGa2", "In2Ga2"], "O_moves_Å": 0.87, "film's_change": {"furthest_move": "O by 0.87 Å", "move_over_0.5_Å": "3 O and 1 Ga", "bonds_broken": "1 In–O", "bonds_made": "1 In–O and 1 Ga–O"}, "moving_O's_metals": "Ga at 1.81 Å (4 O), Ga at 1.83 Å (5 O)", "atoms_within_3.5_Å_of_the_moving_O_xyz": "O 0.00 0.00 0.00; Ga -0.44 0.88 1.52; Ga -1.10 -0.94 -1.13; O -0.11 -2.61 -0.42; O -2.47 0.53 -0.99; Ga 2.05 1.65 -1.05; O -1.16 2.49 0.89; O -0.13 -0.76 -2.80; O 0.96 0.70 2.66; O 2.75 -0.08 -1.02; In -1.30 2.38 -1.30; Ga 1.23 -2.60 0.95; O 0.66 2.03 -2.18; O -2.20 0.24 2.17; In 1.71 -1.56 -2.12; O 2.31 2.36 0.67; O 2.48 -1.60 1.76; Ga -3.38 0.40 0.71", "imaginary_wavenumber_cm⁻¹": 64, "over_the_lowest_site_eV": {"r²SCAN": 1.72, "HSE06": 2.02, "DD-PBE0": 2.17, "HISS": 2.76, "HSE06, relaxed": 2.01}, "prefactor_from_r²SCAN's_lowest_site_THz": {"100 °C": 1400.0, "200 °C": 960.0, "300 °C": 790.0, "400 °C": 700.0}, "share_of_the_network's_resistance_in_r²SCAN": {"100 °C": "61%", "400 °C": "45%"}}, {"step": "O moves into the vacancy", "top": "a saddle", "sites": ["Ga3", "InGa2"], "O_moves_Å": 2.07, "film's_change": {"furthest_move": "O by 2.07 Å", "move_over_0.5_Å": "6 O and 1 Ga", "bonds_broken": "1 In–O and 3 Ga–O", "bonds_made": "1 In–O and 2 Ga–O"}, "moving_O's_metals": "Ga at 1.78 Å (4 O), Ga at 1.80 Å (4 O)", "atoms_within_3.5_Å_of_the_moving_O_xyz": "O 0.00 0.00 0.00; Ga 0.60 -1.66 0.19; Ga 0.41 1.75 -0.05; Ga -1.24 -1.01 -2.12; O 0.00 -2.36 -1.41; O 0.59 2.07 -1.86; O -1.24 2.59 -0.06; O -2.41 0.40 -1.75; O -2.69 -0.21 1.31; O 2.28 -1.73 0.91; O -0.01 -2.68 1.63; O 1.98 2.45 0.73; O 2.58 -0.17 -2.05", "imaginary_wavenumber_cm⁻¹": 122, "over_the_lowest_site_eV": {"r²SCAN": 1.69, "HSE06": 1.72, "DD-PBE0": 1.8, "HISS": 2.07, "HSE06, relaxed": 1.72}, "prefactor_from_r²SCAN's_lowest_site_THz": {"100 °C": 33.0, "200 °C": 34.0, "300 °C": 35.0, "400 °C": 35.0}, "share_of_the_network's_resistance_in_r²SCAN": {"100 °C": "9%", "400 °C": "11%"}}, {"step": "O moves into the vacancy", "top": "a saddle", "sites": ["InGa2", "InGa2"], "O_moves_Å": 1.54, "film's_change": {"furthest_move": "O by 1.54 Å", "move_over_0.5_Å": "1 O", "bonds_broken": "1 Ga–O", "bonds_made": "1 In–O"}, "moving_O's_metals": "Ga at 1.80 Å (4 O), Ga at 1.88 Å (5 O)", "atoms_within_3.5_Å_of_the_moving_O_xyz": "O 0.00 0.00 0.00; Ga -0.97 -0.84 1.26; Ga 1.70 -0.38 -0.71; O 1.01 0.69 -2.34; O 2.49 0.96 0.29; In 1.37 0.94 2.15; O 1.86 -1.92 0.52; O -2.06 1.99 0.07; O -0.19 -0.31 2.88; Ga -0.60 -0.07 -2.97; O -0.86 -2.65 1.25; O -2.80 -0.57 1.26; Ga -0.78 3.06 0.70; O 0.93 2.92 1.48", "imaginary_wavenumber_cm⁻¹": 123, "over_the_lowest_site_eV": {"r²SCAN": 1.62, "HSE06": 1.62, "DD-PBE0": 1.7, "HISS": 1.97, "HSE06, relaxed": 1.63}, "prefactor_from_r²SCAN's_lowest_site_THz": {"100 °C": 7.8, "200 °C": 8.0, "300 °C": 8.1, "400 °C": 8.2}, "share_of_the_network's_resistance_in_r²SCAN": {"100 °C": "6%", "400 °C": "3%"}, "sets_the_barrier_in": ["r²SCAN", "HSE06", "HSE06, relaxed"]}, {"step": "O moves into the vacancy", "top": "a saddle", "sites": ["InGa2", "InGa2"], "O_moves_Å": 1.68, "film's_change": {"furthest_move": "O by 1.68 Å", "move_over_0.5_Å": "1 O and 1 Ga", "bonds_broken": "2 Ga–O", "bonds_made": "1 In–O and 1 Ga–O"}, "moving_O's_metals": "Ga at 1.77 Å (4 O), In at 2.01 Å (5 O)", "atoms_within_3.5_Å_of_the_moving_O_xyz": "O 0.00 0.00 0.00; Ga 0.80 -1.57 -0.16; In -0.39 1.95 -0.30; O 1.23 -2.10 1.53; Ga 2.29 1.22 1.44; O 0.94 2.57 1.30; O -0.36 -2.93 -0.81; O 0.50 2.08 -2.22; O 2.64 -1.55 -0.52; O -2.38 1.94 -0.73; O -2.91 -1.23 -0.61; O 3.04 1.36 -0.17; In -1.72 -1.90 -2.13; Ga -3.31 0.49 -0.08", "imaginary_wavenumber_cm⁻¹": 154, "over_the_lowest_site_eV": {"r²SCAN": 1.66, "HSE06": 1.65, "DD-PBE0": 1.69, "HISS": 1.83, "HSE06, relaxed": 1.66}, "prefactor_from_r²SCAN's_lowest_site_THz": {"100 °C": 16.0, "200 °C": 19.0, "400 °C": 22.0}, "share_of_the_network's_resistance_in_r²SCAN": {"100 °C": "3%", "400 °C": "2%"}, "sets_the_barrier_in": ["DD-PBE0", "HISS"]}], "long-range_barrier_eV": {"r²SCAN": 1.62, "HSE06": 1.62, "DD-PBE0": 1.69, "HISS": 1.83, "HSE06, relaxed": 1.63}, "its_range_across_methods": {"eV": 0.22, "percent_of_their_mean": 13}, "that_barrier_plus_the_lowest_site's_formation_energy_eV": {"r²SCAN": 3.92, "HSE06": 4.14, "DD-PBE0": 5.08, "HISS": 5.18, "HSE06, relaxed": 4.21}, "plainly_relaxed_vacancies_over_the_lowest_site_in_r²SCAN_eV": {"least": 0.14, "median": 1.69}, "level_(+2/0)_between_the_lowest_forms,_from_the_conduction_edge_eV": {"r²SCAN": 0.26, "HSE06": 0.05, "DD-PBE0": -0.36, "HISS": -0.14, "HSE06, relaxed": 0.01}, "diffusivity": {"100 °C": {"log10_of_D_in_cm²/s": {"r²SCAN": -22.2, "HSE06": -22.4, "DD-PBE0": -22.7, "HISS": -25.3, "HSE06, relaxed": -22.3}, "range_in_decades": 3.0, "log10_of_D_at_the_edge": {"r²SCAN": -22.2, "HSE06": -22.4, "DD-PBE0": -32.2, "HISS": -29.0, "HSE06, relaxed": -22.3}}, "200 °C": {"log10_of_D_in_cm²/s": {"r²SCAN": -17.5, "HSE06": -17.8, "DD-PBE0": -18.0, "HISS": -20.1, "HSE06, relaxed": -17.7}, "range_in_decades": 2.6, "log10_of_D_at_the_edge": {"r²SCAN": -17.5, "HSE06": -17.8, "DD-PBE0": -25.4, "HISS": -23.0, "HSE06, relaxed": -17.8}}, "300 °C": {"log10_of_D_in_cm²/s": {"r²SCAN": -14.5, "DD-PBE0": -14.9, "HISS": -16.6, "HSE06, relaxed": -14.7}, "range_in_decades": 2.2, "log10_of_D_at_the_edge": {"r²SCAN": -14.5}}, "400 °C": {"log10_of_D_in_cm²/s": {"r²SCAN": -12.3, "HSE06": -12.7, "DD-PBE0": -12.8, "HISS": -14.2, "HSE06, relaxed": -12.7}, "range_in_decades": 1.9, "log10_of_D_at_the_edge": {"r²SCAN": -12.3, "HSE06": -12.7, "DD-PBE0": -17.8, "HISS": -16.3, "HSE06, relaxed": -12.7}}}, "Arrhenius_fit_of_D": {"activation_energy_eV": {"r²SCAN": 1.64, "HSE06": 1.6, "DD-PBE0": 1.65, "HISS": 1.84, "HSE06, relaxed": 1.6}, "log10_of_D0_in_cm²/s": {"r²SCAN": 0.0, "HSE06": -0.7, "DD-PBE0": -0.4, "HISS": -0.5, "HSE06, relaxed": -0.7}}, "notes": ["The defect was undone at 28 minima of charge +2, and gains of up to 0.60 eV were added back at 5 of all 570. Without that, r²SCAN's barrier in the search would be 1.84 eV and not 1.61."], "run_times": ["rough r²SCAN relaxations of a search, in our DFT code, 108 runs (180 atoms): 58 to 892 s each on 4 vCPUs (AMD EPYC, Intel Xeon).", "rough r²SCAN searches for saddles, from guesses or nudged elastic bands, with their descents, in our DFT code, 510 runs (179 atoms): 89 to 7,501 s each on 4 vCPUs (AMD EPYC, Intel Xeon).", "rough r²SCAN nudged elastic bands with twice the images, and their saddles and descents, in our DFT code (179 atoms): 1,452 s on 8 vCPUs (Intel Xeon).", "r²SCAN relaxation and single point, in our DFT code, 8 runs (179 atoms): 185 to 576 s each on 8 vCPUs (AMD EPYC, Intel Xeon).", "single points in HSE06, DD-PBE0, HISS, with the search for lower states, in our DFT code, 21 runs (179 atoms): 39 to 77 s each on one H100.", "HSE06 relaxation and single point, in our DFT code, 8 runs (179 atoms): 23 to 41 s each on one H100.", "the whole cell's rough r²SCAN force constants, by finite differences, in our DFT code, 20 runs (179 atoms): 136 to 231 s each on one H100.", "r²SCAN saddle search and single point, in our DFT code, 13 runs (179 atoms): 288 to 705 s each on 8 vCPUs (AMD EPYC, Intel Xeon).", "HSE06 saddle search and single point, in our DFT code, 13 runs (179 atoms): 31 to 49 s each on one H100.", "the molecule O₂ in each method, in our DFT code (2 atoms): 44 s on one H200."]}